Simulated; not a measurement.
{"formula": "La2Ir5Ga2", "space_group": "R-3m", "property": "Bader charges", "method": {"name": "r²SCAN, with Bader's analysis of the density", "program": "our DFT code", "known_error": "In our tests on over 100 crystals, our DFT code's and VASP's mean charges of an element differed by 0.01 e in the median, and by about 0.3 e at most, in perchlorates, where our DFT code's match a calculation with all the electrons."}, "notes": ["Sites are numbered by element in the order of the structure's list, and are given only where an element's atoms differ by 0.05 e or more.", "A Bader charge is not an oxidation state: in a salt it's usually smaller, and in an alloy it also counts how the atoms share the space.", "Our own script averages the atoms' charges, and gives any maximum of the density on a bond between two like atoms of a non-metal or metalloid to those atoms.", "Electrons between the atoms, as in an electride, count as an atom's unless the density has a maximum there.", "The values leave out spin–orbit coupling."], "values": {"mean_charges_e": {"La": 1.58, "Ir": -0.84, "Ga": 0.52}, "charges_of_unlike_sites_e": {"La1": 1.53, "La2": 1.62, "Ir1": -0.53, "Ir2": -0.96, "Ir3": -0.83, "Ga1": 0.56, "Ga2": 0.49}, "mean_basin_volumes_Å3": {"La": 19.6, "Ir": 20.0, "Ga": 11.9}}, "structure": {"cell": {"a": 5.577, "c": 36.324}, "sites": [["La", "6c", 0, 0, 0.3527], ["La", "6c", 0, 0, 0.4504], ["Ir", "3a", 0, 0, 0], ["Ir", "9d", 0.5, 0, 0.5], ["Ir", "18h", 0.165, 0.835, 0.7248], ["Ga", "6c", 0, 0, 0.112], ["Ga", "6c", 0, 0, 0.2202]], "relaxed_in": "r²SCAN", "starting_structure": "a guess, made by putting other elements into another crystal's structure, and relaxing or resizing it with learned potentials"}, "ground_state": {"method": "r²SCAN", "program": "our DFT code", "energy_above_hull_meV_per_atom": 0, "magnetic_order": "none"}, "run_times": {"this_property": ["Our DFT code, r²SCAN single point with Bader charges (18 atoms, 338 k-points): 27 s on 16 vCPUs (AMD EPYC)."]}}